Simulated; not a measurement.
{"film": "amorphous In–Ga–Zn oxide (In:Ga:Zn = 5:1:3)", "defect": "a doubly ionised oxygen vacancy", "series": "Oxygen vacancies in whole cells of amorphous In–Ga–Zn oxides, from film to film", "method": "Plane-wave PAW DFT in our DFT code, at the one k-point (¼, ¼, ¼) and at the film's own fixed lattice. r²SCAN found the structures, with the middle of a smooth cutoff at 330 eV in the searches and then at 540 eV. HSE06, DD-PBE0 and HISS are single points at those structures, at 510 eV. DD-PBE0 has 1/ε∞ = 0.255 of exact exchange, by the film's calculated ε∞, and HISS is a double range-separated hybrid. An even number of electrons was relaxed without spin, and then tested for a lower magnetic state in r²SCAN, but not in the hybrids. \"HSE06, relaxed\" has each structure converged again in HSE06. The search alone was at the k-point (½, ½, ½). A site is named by the metals about its O in the perfect film. A vacancy's site is the O's place that is left over when all O are matched to those by the least movement. The vacancy was relaxed at every O, and again with each near O halfway into it. Further starts came from a learned potential, which relaxed nine hard shakes at every O, and annealed the 16 lowest sites for 16 ps at up to 900 K. The neutral vacancy was relaxed at every O and about the lowest ionised forms, with metals drawn together, but had no anneal of its own, which may raise the level. A neutral form counts only if it keeps its electrons, though one that gives them to the conduction band may lie lower. A minimum or a hop wasn't kept if its atoms that move over 0.5 Å (16 or more, for a neutral form) form a chain across the cell, and so join their own images. A glass can relax for good when it's disturbed. So at low or limiting minima the defect was undone and the film relaxed, and any gain of over 0.05 eV was added back there, and at each minimum that is nearer to that film than to the first. That test can miss a gain, so a low site may still owe some of its depth to one. It can also find a gain that a form hadn't taken, which puts that form too high. A vacancy's O was put back in its own place and in other holes, 24 of them for the lowest sites. Hops between those minima were then tried in rounds, the likeliest to carry the flow first, by nudged elastic bands, and each saddle was converged and relaxed down both sides. It gets the lesser of their gains, and lies no lower than either. A converged elastic band also joins its own ends, at its top, and a low one that failed to was run longer, with twice the images. A band can step over a narrow saddle or a gain, or pass through a minimum or a hop that spans the cell, and so may join its ends too low. A minimum's chain across the cell was counted from the first film. But once the search had ended, up to two refused minima of charge +2 were tested further, if they lay over 0.05 eV under the lowest and had no chain as counted from a film that had relaxed for good. Each was kept if it stayed that low after more tests for a gain, and also after allowing for its change against plain vacancies in a cell four times as large. A gain that those tests found was also added back at any kept minimum that is nearer to its film than to every earlier one. The long-range barrier is the top of the lowest way that was found from a site to its own periodic image, over the cell's lowest site, without the zero-point energy. The diffusivity D is that of one defect in equilibrium on the whole periodic network, as the mean of three axes. The search aims at the lowest way in any direction, so D is often that of one channel, which repeats from cell to cell. Rates are from harmonic transition-state theory with quantum modes and no thermal expansion, times Skodje and Truhlar's tunnelling factor for a parabolic barrier. A prefactor is one saddle's rate divided by exp(−barrier/kT), so it includes the zero-point energy, which the barrier leaves out. Every method's rate has r²SCAN's prefactor, in which any other mode within 15 cm⁻¹ of zero counts as 15. The modes are the whole cell's, at the search's settings. A site's share of the time includes its vibrations' free energy, and a rate from the lowest site counts only for that site's share. Only the sites and saddles that matter most were converged at 540 eV, and have their own hybrids and modes. The rest keep the search's energies, moved as those moved on average, though a hybrid can reorder them by a few tenths of an eV. A linear fit of ours, of the hybrids' energies to interatomic distances, then picked any further minima of charge +2 that a hybrid might put under the lowest, and up to three of those were converged too. One was passed over if it lay in another relaxed film, or if its own or a neighbour's undoing showed a gain in r²SCAN, or by that fit one of over half its depth in a hybrid. No value is the fit's. It also picked saddles to converge, where their assumed heights made a hybrid's way across seem too low or too high. A step's free energy is never taken as lower than that of either end. Where unconverged minima more than halved D in that way, the weightiest were converged too. A missed hop would make D too low, and a missed deeper site too high. A real film also has rarer and deeper sites than one cell, and other defects that trap, so fewer defects should move more slowly there. A formation energy has the Fermi level at the same method's conduction edge, with the atoms at rest, counts O from ½O₂ and H from ½H₂, and has Kumagai and Oba's correction for a charge's images, as the mean over the cell's converged structures at that charge. The level is the Fermi level at which the lowest forms that were found at the two charges tie, wherever they lie in the cell. It's counted from that edge, so one in the gap is negative. D is the vacancy's, as the net flow of O that it carries, and not a tracer's. D at the edge is for the Fermi level at the conduction edge, if the ionised vacancy freely becomes the cell's lowest neutral one, which is assumed not to move. That one's hops would raise it, and a lower neutral form would lower it. It leaves out the charge +1, and the change in vibrations between those two. In, Ga and Zn count as bonded to O within 2.65, 2.35 and 2.5 Å, and to H within 2.45, 2.2 and 2.25. A bond to O is broken or made if it passes that by 0.15 Å on both sides.", "film's_making": "The film is modelled by 6 cubic, periodic and stoichiometric cells of 168 atoms, with no surface and no hydrogen of their own. A learned potential cooled each from a melt, at 10 K/ps from 1,900 to 700 K, at no pressure. 2 more of this film's cells were dropped for beginning to crystallise. r²SCAN relaxed the cells to zero pressure, though a cube keeps a shear stress of about 1 GPa, and aged them: it put a vacancy (neutral, and +2) or a proton at each O, or a hydride beside each metal atom, relaxed, undid that and relaxed again, and kept any form that was over 0.04 eV lower with no O–O or metal–metal bond. A wider search can still find lower ones. A sputtered or ALD film isn't made so, and its structure may differ.", "known_errors": "An ionised vacancy's change fills much of so small a cell, so one cell's figures are rough. In six cells of different compositions, r²SCAN's search went on with more starts at every O, about 65% more hops and a longer anneal at 1,000 K. That found a lower way across in three, by 0.10 to 0.32 eV, and moved the barrier by 0.13 eV (root mean square; 9%) and D at 300 °C by 0.9 of a decade. In 12 cells the lowest site and the two weightiest saddles were converged again in a cell eight times as large, in r²SCAN at the lower cutoff and with no new search. The heights of 19 saddles moved by 0.27 eV (root mean square; 19% of the mean barrier), and by up to 0.8, while 5 didn't converge. None of those cells was of lowered density. A minimum that is nearer to several relaxed films than to the first takes the greatest of their gains, which may be too much. At the search's own sites every method takes r²SCAN's gain, which the lowest has in about a third of the cells. Some of a site's depth in a hybrid may be a gain of the film's that r²SCAN lacks. The remaining tests were of single hops in such films. At the full cutoff and with opposite finite differences, 12 hops' r²SCAN prefactors moved by 0.08 of a decade (root mean square; 20%), but the harmonic approximation itself wasn't tested. At the same structures, 31 r²SCAN barriers differed in VASP by 0.05 eV (root mean square; 6%). Against the RPA at the same structures, 36 barriers of defects with H were on average 12% lower in r²SCAN, and 7 to 8% in HSE06 and DD-PBE0, while HISS's scattered by 12%. For 24 of bare vacancies, the root mean square difference was 5% in HSE06 and DD-PBE0, 10% in r²SCAN and 14% in HISS.", "lab_check": "We found no measured barrier or rate that is known to be this defect's, so these values are unchecked. Models of films' anneals and transistors' drift that were built on like calculations have missed their tests against measurements.", "cell": {"name": "cell 1", "atoms": "In40 Ga8 Zn24 O96", "side_Å": 12.89, "film's_density_g/cm³": 6.31, "defects_per_cm³": "5e+20"}, "search": "710 relaxations and 630 tried hops gave 471 minima and 285 saddles that were kept. Of those, 7 sites and 4 tops were converged at 540 eV and kept, which in r²SCAN at 300 °C have 98% of the defect's time and 90% of the resistance. The main ones are given.", "lowest_sites": [{"site": "O 103 (InGaZn2)", "film's_change": {"furthest_move": "O by 1.37 Å", "move_over_0.5_Å": "8 O and 1 In", "bonds_broken": "7 In–O and 2 Zn–O", "bonds_made": "4 In–O, 1 Ga–O and 2 Zn–O"}, "over_the_lowest_eV": {"r²SCAN": 0.0, "HSE06": 0.03, "DD-PBE0": 0.02, "HISS": 0.04, "HSE06, relaxed": 0.02}, "share_of_the_defect's_time_in_r²SCAN": {"100 °C": "32%", "400 °C": "26%"}, "notes": ["Here or in a minimum beside it the film itself has relaxed for good, for which 0.06 eV, from the search, was added to every method's energy."]}, {"site": "O 134 (In3)", "film's_change": {"furthest_move": "O by 0.90 Å", "move_over_0.5_Å": "5 O and 1 Zn", "bonds_broken": "2 In–O and 4 Zn–O", "bonds_made": "1 In–O and 4 Zn–O"}, "over_the_lowest_eV": {"r²SCAN": 0.02, "HSE06": 0.07, "DD-PBE0": 0.06, "HISS": 0.09, "HSE06, relaxed": 0.05}, "share_of_the_defect's_time_in_r²SCAN": {"100 °C": "26%", "400 °C": "21%"}, "notes": ["Converging it again in HSE06 moved an atom by 0.6 Å, to the same structure as another site, so the two count once in relaxed HSE06."]}, {"site": "O 103 (InGaZn2)", "film's_change": {"furthest_move": "O by 1.35 Å", "move_over_0.5_Å": "8 O, 1 In and 1 Zn", "bonds_broken": "7 In–O and 3 Zn–O", "bonds_made": "3 In–O, 1 Ga–O and 3 Zn–O"}, "over_the_lowest_eV": {"r²SCAN": 0.03, "HSE06": 0.0, "DD-PBE0": 0.0, "HISS": 0.0, "HSE06, relaxed": 0.0}, "share_of_the_defect's_time_in_r²SCAN": {"100 °C": "1%", "400 °C": "1%"}, "notes": ["Here or in a minimum beside it the film itself has relaxed for good, for which 0.06 eV, from the search, was added to every method's energy."]}, {"site": "O 134 (In3)", "film's_change": {"furthest_move": "O by 0.92 Å", "move_over_0.5_Å": "5 O and 1 Zn", "bonds_broken": "2 In–O and 3 Zn–O", "bonds_made": "1 In–O and 3 Zn–O"}, "over_the_lowest_eV": {"r²SCAN": 0.03, "HSE06": 0.02, "DD-PBE0": 0.02, "HISS": 0.03, "HSE06, relaxed": 0.05}, "share_of_the_defect's_time_in_r²SCAN": {"100 °C": "32%", "400 °C": "30%"}}], "lowest_way_across_in_r²SCAN": {"steps": 16, "sites": "O 165 (In3), O 145 (In3Zn), O 95 (In2Zn), O 110 (In4), O 149 (In3Zn), O 103 (InGaZn2), O 165 (In3)"}, "limiting_steps": [{"step": "the film rearranges about the defect", "top": "a saddle", "sites": ["InGaZn2", "In2Zn2"], "O_moves_Å": 1.29, "film's_change": {"furthest_move": "O by 1.29 Å", "move_over_0.5_Å": "2 O", "bonds_broken": "1 In–O", "bonds_made": "1 In–O and 1 Zn–O"}, "moving_O's_metals": "In at 2.07 Å (5 O), In at 2.08 Å (5 O), Zn at 2.27 Å (6 O)", "atoms_within_3.5_Å_of_the_moving_O_xyz": "O 0.00 0.00 0.00; In -1.96 0.65 0.12; In 0.18 -2.05 0.25; Zn 0.62 2.12 -0.53; Zn -0.70 0.07 -2.58; O 0.70 1.27 -2.49; O -1.92 -2.03 0.78; O 2.46 1.55 -0.31; O -1.34 2.61 -0.48; O -2.41 -0.25 -1.77; O -1.90 1.65 2.00; O 2.72 -1.36 1.09; In -0.65 0.45 3.20; O 1.48 0.74 2.93; O 1.71 -2.73 -1.00; In 2.70 0.35 -2.07; In 3.07 0.61 1.45", "imaginary_wavenumber_cm⁻¹": 90, "over_the_lowest_site_eV": {"r²SCAN": 1.25, "HSE06": 1.22, "DD-PBE0": 1.23, "HISS": 1.27, "HSE06, relaxed": 1.23}, "prefactor_from_r²SCAN's_lowest_site_THz": {"100 °C": 0.48, "200 °C": 0.47, "300 °C": 0.46, "400 °C": 0.46}, "share_of_the_network's_resistance_in_r²SCAN": {"100 °C": "99%", "400 °C": "80%"}, "sets_the_barrier_in": ["r²SCAN", "HSE06", "DD-PBE0", "HSE06, relaxed"], "notes": ["Here or in a minimum beside it the film itself has relaxed for good, for which 0.06 eV, from the search, was added to every method's energy."]}, {"step": "O moves into the vacancy", "top": "a saddle", "sites": ["In4", "In2Zn"], "O_moves_Å": 2.3, "film's_change": {"furthest_move": "O by 2.30 Å", "move_over_0.5_Å": "3 O and 1 Zn", "bonds_broken": "1 In–O and 1 Zn–O", "bonds_made": "4 In–O and 1 Zn–O"}, "moving_O's_metals": "In at 2.04 Å (5 O), In at 2.14 Å (5 O)", "atoms_within_3.5_Å_of_the_moving_O_xyz": "O 0.00 0.00 0.00; In 1.63 0.42 -1.14; In -2.10 0.16 0.40; O -1.12 0.54 2.28; In 0.06 2.39 1.40; O 1.98 1.96 0.46; O -0.98 -1.00 -2.57; Zn -1.28 -2.39 -1.21; O -2.57 1.26 -1.32; O 2.27 -0.46 2.24; In 1.96 -2.30 1.26; O 0.99 1.89 -2.53; In 0.41 -0.50 3.25; O -2.93 -1.67 -0.17; In -1.03 2.54 -2.17", "imaginary_wavenumber_cm⁻¹": 159, "over_the_lowest_site_eV": {"r²SCAN": 1.05, "HSE06": 1.17, "DD-PBE0": 1.17, "HISS": 1.38, "HSE06, relaxed": 1.19}, "prefactor_from_r²SCAN's_lowest_site_THz": {"100 °C": 4.0, "200 °C": 3.0, "300 °C": 2.6, "400 °C": 2.3}, "share_of_the_network's_resistance_in_r²SCAN": {"100 °C": "0%", "400 °C": "1%"}, "sets_the_barrier_in": ["HISS"]}, {"step": "O moves into the vacancy", "top": "a saddle", "sites": ["In3Zn", "In3Zn"], "O_moves_Å": 2.28, "film's_change": {"furthest_move": "O by 2.28 Å", "move_over_0.5_Å": "3 O, 2 In and 1 Zn", "bonds_broken": "3 In–O and 3 Zn–O", "bonds_made": "4 In–O and 2 Zn–O"}, "moving_O's_metals": "Zn at 2.00 Å (5 O), In at 2.07 Å (5 O), In at 2.13 Å (6 O)", "atoms_within_3.5_Å_of_the_moving_O_xyz": "O 0.00 0.00 0.00; Zn 0.17 1.61 1.18; In -1.75 -0.85 0.70; In -0.18 -0.29 -2.10; O -1.42 0.65 2.22; Zn 2.32 -0.21 1.47; O 2.79 0.80 -0.01; O -1.94 -1.73 -1.30; O -0.27 2.89 -0.55; O 1.50 -1.68 -2.01; O 1.23 0.71 2.68; In -2.12 2.09 -0.63; O 1.42 1.10 -2.51; O -1.94 0.90 -2.40; Ga 1.22 2.66 -1.63; O -3.33 0.51 0.07", "imaginary_wavenumber_cm⁻¹": 82, "over_the_lowest_site_eV": {"r²SCAN": 1.09, "HSE06": 1.04, "DD-PBE0": 1.04, "HISS": 1.17, "HSE06, relaxed": 1.04}, "prefactor_from_r²SCAN's_lowest_site_THz": {"100 °C": 1.9, "200 °C": 1.7, "300 °C": 1.6, "400 °C": 1.6}, "share_of_the_network's_resistance_in_r²SCAN": {"100 °C": "0%", "400 °C": "1%"}}], "long-range_barrier_eV": {"r²SCAN": 1.25, "HSE06": 1.23, "DD-PBE0": 1.23, "HISS": 1.38, "HSE06, relaxed": 1.23}, "its_range_across_methods": {"eV": 0.15, "percent_of_their_mean": 12}, "that_barrier_plus_the_lowest_site's_formation_energy_eV": {"r²SCAN": 2.65, "HSE06": 2.62, "DD-PBE0": 3.29, "HISS": 3.64, "HSE06, relaxed": 2.7}, "plainly_relaxed_vacancies_over_the_lowest_site_in_r²SCAN_eV": {"least": 0.02, "median": 1.36}, "level_(+2/0)_between_the_lowest_forms,_from_the_conduction_edge_eV": {"r²SCAN": 0.59, "HSE06": 0.43, "DD-PBE0": 0.12, "HISS": 0.13, "HSE06, relaxed": 0.39}, "diffusivity": {"100 °C": {"log10_of_D_in_cm²/s": {"r²SCAN": -19.6, "HSE06": -19.2, "DD-PBE0": -19.3, "HISS": -20.3, "HSE06, relaxed": -19.1}, "range_in_decades": 1.2, "log10_of_D_at_the_edge": "the same"}, "200 °C": {"log10_of_D_in_cm²/s": {"r²SCAN": -16.1, "HSE06": -15.8, "DD-PBE0": -15.8, "HISS": -16.6, "HSE06, relaxed": -15.7}, "range_in_decades": 1.0, "log10_of_D_at_the_edge": "the same"}, "300 °C": {"log10_of_D_in_cm²/s": {"r²SCAN": -13.8, "HSE06": -13.5, "DD-PBE0": -13.6, "HISS": -14.2, "HSE06, relaxed": -13.4}, "range_in_decades": 0.8, "log10_of_D_at_the_edge": "the same"}, "400 °C": {"log10_of_D_in_cm²/s": {"r²SCAN": -12.2, "HSE06": -12.0, "DD-PBE0": -12.0, "HISS": -12.6, "HSE06, relaxed": -11.9}, "range_in_decades": 0.7, "log10_of_D_at_the_edge": "the same"}}, "Arrhenius_fit_of_D": {"activation_energy_eV": {"r²SCAN": 1.24, "HSE06": 1.2, "DD-PBE0": 1.21, "HISS": 1.28, "HSE06, relaxed": 1.19}, "log10_of_D0_in_cm²/s": {"r²SCAN": -2.9, "HSE06": -3.0, "DD-PBE0": -3.0, "HISS": -2.9, "HSE06, relaxed": -2.9}}, "notes": ["The defect was undone at 50 minima of charge +2, and gains of up to 0.14 eV were added back at 30 of all 471.", "The closing checks raised the way's top by 0.06 eV in r²SCAN, and no other way was tried after that.", "In r²SCAN the level rests on a shallow neutral vacancy, whose electrons the band would probably take in a larger cell."], "run_times": ["rough r²SCAN relaxations of a search, in our DFT code (168 atoms): 25 s on 8 vCPUs (AMD EPYC).", "rough r²SCAN searches for saddles, from guesses or nudged elastic bands, with their descents, in our DFT code, 205 runs (167 atoms): 20 to 138 s each on one H200.", "rough r²SCAN searches for saddles, from guesses or nudged elastic bands, with their descents, in our DFT code, 5 runs (167 atoms): 45 to 73 s each on one H100.", "rough r²SCAN relaxations of a search, in our DFT code, 232 runs (168 atoms): 8 to 43 s each on one H200.", "rough r²SCAN relaxations of a search, in our DFT code (168 atoms): 18 s on one H100.", "rough r²SCAN nudged elastic bands with twice the images, and their saddles and descents, in our DFT code (167 atoms): 78 s on one H200.", "r²SCAN relaxation and single point, in our DFT code, 7 runs (167 atoms): 13 to 19 s each on one H200.", "single points in HSE06, DD-PBE0, HISS, with the search for lower states, in our DFT code, 11 runs (167 atoms): 39 to 58 s each on one H200.", "HSE06 relaxation and single point, in our DFT code, 7 runs (167 atoms): 24 to 33 s each on one H200.", "the whole cell's rough r²SCAN force constants, by finite differences, in our DFT code, 11 runs (167 atoms): 121 to 164 s each on one H200.", "r²SCAN saddle search and single point, in our DFT code, 4 runs (167 atoms): 13 to 19 s each on one H200.", "HSE06 saddle search and single point, in our DFT code, 4 runs (167 atoms): 26 to 41 s each on one H200.", "the molecule O₂ in each method, in our DFT code (2 atoms): 43 s on one H200."]}